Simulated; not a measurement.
{"formula": "Rh7Pt5", "space_group": "C2/m", "property": "plasma frequency and Fermi velocity", "method": {"name": "r²SCAN", "program": "The DFT code and BoltzTraP2 26.3.1", "known_error": "In our tests on 28 metals, its plasma frequencies missed the measured ones by 13% in the median and were mostly too high, most of all in the magnets Fe and FeSn, at 1.7 and 2.6 times the measured."}, "notes": ["The sums over the Fermi surface are at 300 K, without spin–orbit coupling. The plasma frequency is Drude's, unscreened. All electrons are taken to have one mean free path λ, which isn't calculated. Correlations that make electrons heavier are left out."], "caution": "Some of these results are doubtful; see the notes after them.", "structure": {"cell": {"a": 11.591, "b": 3.853, "c": 8.632, "beta": 116.58}, "sites": [["Rh", "2a", 0, 0, 0], ["Rh", "4i", 0.0832, 0, 0.7465], ["Rh", "4i", 0.1683, 0, 0.5005], ["Rh", "4i", 0.2516, 0, 0.2532], ["Pt", "2d", 0, 0.5, 0.5], ["Pt", "4i", 0.3336, 0, 1.0001], ["Pt", "4i", 0.415, 0, 0.7478]], "relaxed_in": "r²SCAN", "starting_structure": "a guess, made by putting other elements into another crystal's structure, and relaxing or resizing it with learned potentials"}, "values": {"plasma_frequency_eV": 7.07, "rms_fermi_velocity_1e5_m_per_s": 4.18, "resistivity_times_mean_free_path_1e-16_ohm_m2": 4.51, "lowest_plasma_frequency_eV": 6.87, "highest_plasma_frequency_eV": 7.31, "resistivity_times_mean_free_path_along_best_axis_1e-16_ohm_m2": 4.24, "resistivity_times_mean_free_path_along_worst_axis_1e-16_ohm_m2": 4.82}, "ground_state": {"method": "r²SCAN", "program": "dft", "energy_above_hull_meV_per_atom": 3, "magnetic_order": "none"}, "notes_on_the_results": {"notes": ["The plasma frequency is 7.31 eV along b, 7.03 at 18° from a and 6.87 at 18° from the normal to the ab plane, with a root mean square of 7.07. On their own k-mesh, these sums have 1.58 states per eV and atom at the Fermi level.", "The resistivity times λ is 4.24 × 10⁻¹⁶ Ω m² along b, 4.51 along a and 4.82 normal to the ab plane, with a harmonic mean of 4.51.", "These figures aren't quite converged: between the two densest k-meshes that were used, the lowest, the middle and the highest plasma frequency differ by 0.22, 0.29 and 0.30 eV, and their root mean square by 4%.", "A check of the slopes at some points suggests that the interpolation makes the plasma frequency about 5% too low.", "The remaining notes are on the crystal's structure and ground state.", "Learned potentials relaxed some other structures of this formula and put them higher, and DFT didn't calculate them, so one may still be lower."]}, "run_times": {"this_property": ["r²SCAN single point with band energies, 40 runs (12 atoms, 240 k-points): from 13 s (bands at 124 k-points) to 35 s (bands at 793 k-points) on 16 vCPUs (AMD EPYC), summing to 18 min.", "BoltzTraP2, band interpolation and Boltzmann transport, 4 runs (12 atoms): from 5 s (14 bands, 124 irreducible k-points) to 34 s (15 bands, 2,378 irreducible k-points) on 4 vCPUs (AMD EPYC), summing to 56 s.", "BoltzTraP2, band interpolation and Boltzmann transport, 2 runs (12 atoms, 15 bands): 2.5 min (6,860 irreducible k-points) and 9.9 min (15,062 irreducible k-points) on 32 vCPUs (Intel Xeon).", "Together these used 12 vCPU-hours."]}}